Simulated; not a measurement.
{"material": "F-43m CdTe(100) on P4₂/mnm ZnSb₂O₆(100)", "family": "junctions of semiconductors and insulators", "design": {"substrate": "ZnSb2O6", "film": "CdTe", "fit": 1}, "method": "One abrupt interface between two stoichiometric slabs in vacuum, at 0 K, with the film strained to the substrate. Indices are on the axes of each space group's standard setting. Each crystal was relaxed beforehand in r²SCAN+rVV10 in VASP. The learned potential PET-MAD ranked its faces and endings, and with D3 chose the arrangement, and but for magnetic metals and some other magnets set the film's thinning and inner displacements and each slab's far face, which DFT holds as they are. r²SCAN+rVV10 in our DFT code (PAW, 480 eV, dipole correction) relaxed up to 6 Å on each side of the interface, and the same atoms of each slab alone, for up to three pairs of endings. The values are those of the pair with the highest work of separation less the cost of its two cuts, which is the potential's less what the bare slabs gain in DFT. Band edges are those of the unstrained bulk crystals in HSE06, plus any spin–orbit shift from r²SCAN in VASP, lined up by the atoms' potentials in each slab's middle, and followed to the interface along any field there.", "check_against_measurements": {"summary": "The valence offsets were compared with published measurements on 103 pairs, whatever face was measured, and the conduction offsets on 40, many of them derived from measured gaps. They were 0.91 and 0.93 eV off (root mean square). Half of the valence offsets were within 0.38 eV, but 19 missed by over 1 eV, and the worst by 3.9 eV. Sorted afterwards, those with a face that is said to be made neutral by a partly filled plane, or with a warning of a field, did no better than predicting no change, and those with a gap of over 6 eV were about 1.2 eV off. The work and the dipole are unchecked. About a fifth of the library was added after this comparison: most of its magnets, ordered alloys and semimetals, every crystal of over 24 atoms, and those with Pr, Nd or a noble gas.", "properties": {"valence offset": {"bar": "missed, with a mean error in a change of 0.92 eV, against a bar of 0.35 and 1.76 for predicting no change", "least_change_taken_as_resolved": "0.95 eV"}, "conduction offset": {"bar": "missed, with a mean error in a change of 0.70 eV, against a bar of 0.35 and 1.42 for predicting no change", "least_change_taken_as_resolved": "0.95 eV"}}}, "known_limit": "Our DFT code often warns that a k-mesh, which is shifted off Γ, lacks the crystal's symmetry. For 107 bulk crystals with that warning, the HSE06 gaps were within 0.1 eV of VASP's. Its effect on the slabs is untested.", "warnings": ["Nothing tests how far the two crystals would react in time, or whether this interface could be grown. Other faces, endings or oxygen contents can give very different values."], "caution": "Some of these results are doubtful; see the notes after them.", "substrate": {"formula": "ZnSb2O6", "space_group": "P4_2/mnm", "lattice_lengths_A": [4.668, 4.668, 9.299], "face": "(100)", "cells_in_the_ending": 1, "outer_planes_before_relaxing": "O₃, ZnSb₂ at 0.9 Å, O₃ at 1.8 Å, O₃ at 2.3 Å", "on_the_relaxed_bare_face": "each element's outermost atom lies at a depth of 0.0 Å for O, 0.8 Å for Zn and 1.1 Å for Sb", "hse06_gap_eV": 2.81, "r2scan_rvv10_gap_without_spin_orbit_coupling_eV": 1.65, "spin_orbit_coupling_included": true, "bare_ionisation_energy_eV": 9.42, "bare_electron_affinity_eV": 6.61}, "film": {"formula": "CdTe", "space_group": "F-43m", "lattice_lengths_A": [6.527, 6.527, 6.527], "face": "(100)", "cells_in_the_ending": 2, "outer_planes_before_relaxing": "Te, Cd₂ at 1.6 Å", "on_the_relaxed_bare_face": "each element's outermost atom lies at a depth of 0.0 Å for Te and 2.0 Å for Cd", "note": "The lattice lengths are the unstrained crystal's, and the bare levels the strained film's.", "hse06_gap_eV": 1.29, "r2scan_rvv10_gap_without_spin_orbit_coupling_eV": 1.17, "spin_orbit_coupling_included": true, "bare_ionisation_energy_eV": 6.27, "bare_electron_affinity_eV": 4.98}, "fit": "4 cells of CdTe(100) on 2 of ZnSb₂O₆(100), with [01-1] along [001], in 86.8 Å² and 200 atoms; the film is strained by +1.1% and +0.7% in the plane and −1.2% along its normal", "values": {"valence_offset_eV": 2.44, "conduction_offset_eV": 0.92, "work_of_separation_J_per_m2": 0.94, "shortest_distance_across_A": 1.95, "interface_dipole_eV": -0.71, "alignment": "staggered (type II), with the lower conduction edge in ZnSb₂O₆ and the higher valence edge in CdTe"}, "standard_errors": {}, "definitions": {"valence_offset_eV": "The film's valence edge less the substrate's.", "conduction_offset_eV": "The film's conduction edge less the substrate's.", "work_of_separation_J_per_m2": "The energy to part the interface into two relaxed slabs, with the film still strained.", "shortest_distance_across_A": "The shortest distance between an atom of the substrate and one of the film.", "interface_dipole_eV": "How far joining raises the film's levels against the substrate's, from where a common vacuum level puts them."}, "search": ["the learned potential PET-MAD, with D3's dispersion, relaxed 32 placings of 2 pairs of endings, and has a work of separation of 0.86 J/m² for this one", "ZnSb₂O₆ ends, before relaxing and in one cell of its face, in O₃, ZnSb₂ at 0.9 Å, O₃ at 1.8 Å, O₃ at 2.3 Å", "CdTe(100) is made neutral by a partly filled outer plane, and ends, before relaxing and in 2 cells of its face, in Te, Cd₂ at 1.6 Å"], "other_endings": ["in the same DFT with CdTe ending in Cd, Te₂ at 1.6 Å, which ranks 0.15 J/m² behind: valence offset +3.15 eV, conduction offset +1.63 eV, dipole −0.95 eV and work of separation 0.54 J/m², with a bare ionisation energy of 5.32 eV for CdTe and Cd–O nearest across (its joined cell's furthest atom, of Cd, moved 1.44 Å; less sure, for charge in r²SCAN's own bands, a rearranged joined cell and a rearranged bare slab)"], "bonding": "shortest distance across 1.95 Å (Te–O, the film's atom first); contacts within 1.17 times their covalent radii and 0.7 Å of both atoms' shortest: Te–O 1.2 per nm² at 1.95 Å, Cd–O 6.9 per nm² at 2.17–2.32 Å, Te–Sb 2.3 per nm² at 2.85–3.09 Å", "structure": {"cell_A": [[0.0, 9.299, 0.0], [-9.335, 0.0, 0.0], [0.0, 0.0, 56.0]], "symbols": "O O O Zn Sb Sb O O O O O O Zn Sb Sb O O O O O O Zn Sb Sb O O O O O O Zn Sb Sb O O O O O O Zn Sb Sb O O O O O O Zn Sb Sb O O O O O O Zn Sb Sb O O O O O O Zn Sb Sb O O O O O O Zn Sb Sb O O O O O O Zn Sb Sb O O O O O O Zn Sb Sb O O O O O O Zn Sb Sb O O O O O O Zn Sb Sb O O O O O O Zn Sb Sb O O O O O O Zn Sb Sb O O O O O O Zn Sb Sb O O O Te Cd Cd Te Te Cd Cd Te Te Cd Cd Te Te Cd Cd Te Te Cd Cd Te Te Cd Cd Te Te Cd Cd Te Te Cd Cd Te Te Cd Cd Te Te Cd Cd Te Te Cd Cd Te Te Cd Cd Te Te Cd Cd Te Te Cd Cd Te", "substrate_atoms": 144, "positions_from_the_learned_potential_A": [[-1.72, 6.35, 7.24], [-1.72, 2.95, 7.24], [-1.56, 0.0, 7.4], [-2.1, 4.65, 8.08], [-2.28, 1.57, 8.39], [-2.28, 7.73, 8.39], [-3.38, 9.3, 9.1], [-3.43, 3.0, 9.18], [-3.43, 6.3, 9.18], [-1.0, 7.72, 9.85], [-1.0, 1.58, 9.85], [-0.96, 4.65, 9.8], [-4.64, 0.0, 10.74], [-4.68, 6.2, 10.68], [-4.68, 3.1, 10.69], [-3.78, 4.65, 11.56], [-3.72, 1.61, 11.61], [-3.72, 7.69, 11.61], [-1.4, 6.25, 12.12], [-1.4, 3.05, 12.12], [-1.44, 0.0, 12.16], [-2.33, 4.65, 13.04], [-2.33, 1.56, 13.04], [-2.33, 7.74, 13.04], [-3.22, 0.0, 13.92], [-3.26, 3.04, 13.97], [-3.26, 6.26, 13.97], [-0.93, 7.69, 14.44], [-0.93, 1.61, 14.44], [-0.88, 4.65, 14.49], [-4.67, 0.0, 15.37], [-4.67, 6.21, 15.37], [-4.67, 3.09, 15.37], [-3.78, 4.65, 16.26], [-3.74, 1.61, 16.3], [-3.74, 7.69, 16.3], [-1.4, 6.26, 16.77], [-1.4, 3.04, 16.77], [-1.45, 0.0, 16.82], [-2.33, 4.65, 17.7], [-2.33, 1.56, 17.7], [-2.33, 7.74, 17.7], [-3.22, 0.0, 18.59], [-3.26, 3.04, 18.64], [-3.26, 6.26, 18.64], [-0.93, 7.69, 19.11], [-0.93, 1.61, 19.11], [-0.88, 4.65, 19.15], [-4.67, 0.0, 20.04], [-4.67, 6.21, 20.04], [-4.67, 3.09, 20.04], [-3.79, 4.65, 20.97], [-3.76, 1.6, 21.01], [-3.75, 7.68, 21.04], [-1.36, 6.26, 21.56], [-1.41, 3.06, 21.45], [-1.43, 9.24, 21.51], [-2.28, 4.67, 22.38], [-2.3, 1.54, 22.3], [-2.33, 7.72, 22.44], [-3.17, 0.04, 23.31], [-3.17, 3.05, 23.34], [-3.24, 6.26, 23.45], [-0.95, 7.7, 24.03], [-0.9, 1.53, 23.69], [-0.89, 4.57, 23.99], [-4.62, 0.09, 24.65], [-4.74, 6.37, 24.77], [-4.65, 3.2, 24.56], [-3.96, 4.74, 25.71], [-4.02, 1.81, 25.82], [-3.96, 7.89, 25.77], [-6.39, 6.35, 7.24], [-6.39, 2.95, 7.24], [-6.22, 0.0, 7.4], [-6.76, 4.65, 8.08], [-6.95, 1.57, 8.39], [-6.95, 7.73, 8.39], [-8.05, 9.3, 9.1], [-8.09, 3.0, 9.18], [-8.09, 6.3, 9.18], [-5.67, 7.72, 9.85], [-5.67, 1.58, 9.85], [-5.62, 4.65, 9.8], [-9.3, 0.0, 10.74], [-0.02, 6.2, 10.68], [-0.02, 3.1, 10.69], [-8.45, 4.65, 11.56], [-8.39, 1.61, 11.61], [-8.39, 7.69, 11.61], [-6.06, 6.25, 12.12], [-6.06, 3.05, 12.12], [-6.11, 0.0, 12.16], [-7.0, 4.65, 13.04], [-7.0, 1.56, 13.04], [-7.0, 7.74, 13.04], [-7.89, 0.0, 13.92], [-7.93, 3.04, 13.97], [-7.93, 6.26, 13.97], [-5.6, 7.69, 14.44], [-5.6, 1.61, 14.44], [-5.55, 4.65, 14.49], [0.0, 0.0, 15.37], [0.0, 6.21, 15.37], [0.0, 3.09, 15.37], [-8.45, 4.65, 16.26], [-8.41, 1.61, 16.3], [-8.41, 7.69, 16.3], [-6.07, 6.26, 16.77], [-6.07, 3.04, 16.77], [-6.12, 0.0, 16.82], [-7.0, 4.65, 17.7], [-7.0, 1.56, 17.7], [-7.0, 7.74, 17.7], [-7.89, 0.0, 18.59], [-7.93, 3.04, 18.64], [-7.93, 6.26, 18.64], [-5.6, 7.69, 19.11], [-5.6, 1.61, 19.11], [-5.55, 4.65, 19.15], [0.0, 0.0, 20.04], [0.0, 6.21, 20.04], [0.0, 3.09, 20.04], [-8.48, 4.64, 20.96], [-8.44, 1.61, 21.01], [-8.43, 7.7, 20.98], [-6.09, 6.22, 21.45], [-6.05, 3.05, 21.53], [-6.14, 0.02, 21.47], [-7.09, 4.65, 22.39], [-7.02, 1.55, 22.37], [-7.01, 7.72, 22.33], [-7.85, 9.26, 23.27], [-7.93, 2.98, 23.41], [-7.97, 6.27, 23.35], [-5.55, 7.81, 23.67], [-5.67, 1.61, 23.9], [-5.66, 4.75, 23.87], [-9.31, 9.29, 24.53], [-9.32, 6.08, 24.91], [-0.0, 2.91, 24.83], [-8.42, 4.37, 25.81], [-8.54, 1.32, 25.78], [-1.28, 6.29, 26.38], [-0.43, 4.57, 48.76], [-6.82, 9.25, 46.7], [-8.05, 4.61, 46.7], [-7.44, 2.28, 45.21], [-7.44, 6.93, 45.21], [-5.1, 6.9, 43.59], [-0.44, 6.94, 43.59], [-0.44, 4.59, 41.98], [-5.11, 4.59, 41.98], [-2.78, 4.59, 40.37], [-7.45, 4.59, 40.37], [-7.45, 2.27, 38.76], [-7.45, 6.92, 38.76], [-5.11, 6.92, 37.15], [-0.44, 6.92, 37.15], [-0.44, 4.59, 35.53], [-5.11, 4.59, 35.53], [-2.78, 4.59, 33.93], [-7.45, 4.59, 33.93], [-7.45, 2.27, 32.31], [-7.45, 6.92, 32.31], [-0.47, 2.01, 30.78], [-5.1, 2.29, 30.69], [-0.42, 4.43, 29.33], [-4.94, 4.7, 29.14], [-2.53, 4.8, 27.49], [-7.44, 4.76, 27.89], [-7.13, 7.16, 26.41], [-5.1, 9.22, 48.76], [-2.16, 4.6, 46.7], [-3.38, 9.26, 46.7], [-2.77, 6.93, 45.21], [-2.78, 2.28, 45.21], [-0.44, 2.25, 43.59], [-5.11, 2.29, 43.59], [-5.11, 9.24, 41.98], [-0.44, 9.24, 41.98], [-7.45, 9.24, 40.37], [-2.78, 9.24, 40.37], [-2.78, 6.92, 38.76], [-2.78, 2.27, 38.76], [-0.44, 2.27, 37.15], [-5.11, 2.27, 37.15], [-5.11, 9.24, 35.53], [-0.44, 9.24, 35.53], [-7.45, 9.24, 33.93], [-2.78, 9.24, 33.93], [-2.78, 6.92, 32.31], [-2.78, 2.27, 32.31], [-5.14, 7.16, 30.61], [-0.43, 6.8, 30.82], [-5.02, 0.15, 28.88], [-0.45, 9.02, 29.07], [-7.48, 0.51, 27.6], [-2.14, 8.26, 26.89], [-2.14, 2.02, 26.7]], "relaxed_positions_A": [[-1.72, 6.35, 7.24], [-1.72, 2.95, 7.24], [-1.56, 0.0, 7.4], [-2.1, 4.65, 8.08], [-2.28, 1.57, 8.39], [-2.28, 7.73, 8.39], [-3.38, 9.3, 9.1], [-3.43, 3.0, 9.18], [-3.43, 6.3, 9.18], [-1.0, 7.72, 9.85], [-1.0, 1.58, 9.85], [-0.96, 4.65, 9.8], [-4.64, 0.0, 10.74], [-4.68, 6.2, 10.68], [-4.68, 3.1, 10.69], [-3.78, 4.65, 11.56], [-3.72, 1.61, 11.61], [-3.72, 7.69, 11.61], [-1.4, 6.25, 12.12], [-1.4, 3.05, 12.12], [-1.44, 0.0, 12.16], [-2.33, 4.65, 13.04], [-2.33, 1.56, 13.04], [-2.33, 7.74, 13.04], [-3.22, 0.0, 13.92], [-3.26, 3.04, 13.97], [-3.26, 6.26, 13.97], [-0.93, 7.69, 14.44], [-0.93, 1.61, 14.44], [-0.88, 4.65, 14.49], [-4.67, 0.0, 15.37], [-4.67, 6.21, 15.37], [-4.67, 3.09, 15.37], [-3.78, 4.65, 16.26], [-3.74, 1.61, 16.3], [-3.74, 7.69, 16.3], [-1.4, 6.26, 16.77], [-1.4, 3.04, 16.77], [-1.45, 0.0, 16.82], [-2.33, 4.65, 17.7], [-2.33, 1.56, 17.7], [-2.33, 7.74, 17.7], [-3.22, 0.0, 18.59], [-3.26, 3.04, 18.64], [-3.26, 6.26, 18.64], [-0.93, 7.69, 19.11], [-0.93, 1.61, 19.11], [-0.88, 4.65, 19.15], [-4.67, 0.0, 20.04], [-4.67, 6.21, 20.04], [-4.67, 3.09, 20.04], [-3.78, 4.65, 20.94], [-3.76, 1.61, 20.97], [-3.72, 7.68, 20.99], [-1.35, 6.25, 21.5], [-1.43, 3.07, 21.45], [-1.44, 9.33, 21.49], [-2.36, 4.64, 22.48], [-2.38, 1.62, 22.38], [-2.26, 7.76, 22.36], [-3.14, 0.0, 23.27], [-3.33, 3.06, 23.39], [-3.15, 6.33, 23.36], [-0.9, 7.71, 23.95], [-0.92, 1.57, 23.71], [-0.85, 4.58, 23.97], [-4.6, 0.04, 24.59], [-4.63, 6.35, 24.66], [-4.91, 3.17, 24.82], [-3.85, 4.89, 25.68], [-3.72, 1.6, 25.64], [-3.97, 7.85, 25.73], [-6.39, 6.35, 7.24], [-6.39, 2.95, 7.24], [-6.22, 0.0, 7.4], [-6.76, 4.65, 8.08], [-6.95, 1.57, 8.39], [-6.95, 7.73, 8.39], [-8.05, 9.3, 9.1], [-8.09, 3.0, 9.18], [-8.09, 6.3, 9.18], [-5.67, 7.72, 9.85], [-5.67, 1.58, 9.85], [-5.62, 4.65, 9.8], [-9.3, 0.0, 10.74], [-0.02, 6.2, 10.68], [-0.02, 3.1, 10.69], [-8.45, 4.65, 11.56], [-8.39, 1.61, 11.61], [-8.39, 7.69, 11.61], [-6.06, 6.25, 12.12], [-6.06, 3.05, 12.12], [-6.11, 0.0, 12.16], [-7.0, 4.65, 13.04], [-7.0, 1.56, 13.04], [-7.0, 7.74, 13.04], [-7.89, 0.0, 13.92], [-7.93, 3.04, 13.97], [-7.93, 6.26, 13.97], [-5.6, 7.69, 14.44], [-5.6, 1.61, 14.44], [-5.55, 4.65, 14.49], [0.0, 0.0, 15.37], [0.0, 6.21, 15.37], [0.0, 3.09, 15.37], [-8.45, 4.65, 16.26], [-8.41, 1.61, 16.3], [-8.41, 7.69, 16.3], [-6.07, 6.26, 16.77], [-6.07, 3.04, 16.77], [-6.12, 0.0, 16.82], [-7.0, 4.65, 17.7], [-7.0, 1.56, 17.7], [-7.0, 7.74, 17.7], [-7.89, 0.0, 18.59], [-7.93, 3.04, 18.64], [-7.93, 6.26, 18.64], [-5.6, 7.69, 19.11], [-5.6, 1.61, 19.11], [-5.55, 4.65, 19.15], [0.0, 0.0, 20.04], [0.0, 6.21, 20.04], [0.0, 3.09, 20.04], [-8.45, 4.64, 20.93], [-8.42, 1.62, 20.98], [-8.43, 7.69, 20.95], [-6.12, 6.23, 21.37], [-6.07, 3.04, 21.46], [-6.17, -0.02, 21.39], [-7.02, 4.64, 22.39], [-6.98, 1.53, 22.34], [-7.01, 7.7, 22.3], [-7.88, 9.24, 23.2], [-7.89, 2.97, 23.38], [-7.98, 6.26, 23.28], [-5.54, 7.77, 23.61], [-5.61, 1.48, 23.73], [-5.53, 4.86, 23.74], [-9.3, 9.31, 24.49], [-9.29, 6.1, 24.85], [0.06, 2.93, 24.8], [-8.39, 4.4, 25.75], [-8.46, 1.33, 25.7], [-1.18, 6.36, 26.35], [-0.36, 4.53, 48.73], [-6.75, 9.22, 46.67], [-7.97, 4.57, 46.67], [-7.37, 2.24, 45.18], [-7.37, 6.9, 45.18], [-5.03, 6.86, 43.56], [-0.37, 6.91, 43.56], [-0.37, 4.56, 41.95], [-5.04, 4.56, 41.95], [-2.71, 4.56, 40.35], [-7.37, 4.56, 40.35], [-7.37, 2.23, 38.73], [-7.37, 6.88, 38.73], [-5.04, 6.88, 37.12], [-0.37, 6.88, 37.12], [-0.37, 4.56, 35.5], [-5.04, 4.56, 35.5], [-2.71, 4.56, 33.9], [-7.37, 4.56, 33.9], [-7.37, 2.23, 32.28], [-7.37, 6.88, 32.28], [-0.4, 2.01, 30.73], [-5.03, 2.26, 30.64], [-0.34, 4.41, 29.24], [-4.87, 4.65, 29.09], [-2.46, 4.82, 27.38], [-7.34, 4.78, 27.78], [-7.1, 7.18, 26.32], [-5.03, 9.18, 48.73], [-2.08, 4.57, 46.67], [-3.31, 9.22, 46.67], [-2.7, 6.89, 45.18], [-2.7, 2.25, 45.18], [-0.36, 2.21, 43.56], [-5.04, 2.26, 43.56], [-5.04, 9.21, 41.95], [-0.37, 9.21, 41.95], [-7.37, 9.21, 40.35], [-2.71, 9.21, 40.35], [-2.71, 6.88, 38.73], [-2.71, 2.23, 38.73], [-0.37, 2.23, 37.12], [-5.04, 2.23, 37.12], [-5.04, 9.21, 35.5], [-0.37, 9.21, 35.5], [-7.37, 9.21, 33.9], [-2.71, 9.21, 33.9], [-2.71, 6.88, 32.28], [-2.71, 2.23, 32.28], [-5.08, 7.11, 30.57], [-0.35, 6.76, 30.78], [-4.95, 0.11, 28.83], [-0.41, 9.0, 29.07], [-7.46, 0.47, 27.52], [-2.19, 8.24, 26.92], [-2.09, 1.97, 26.67]], "largest_force_eV_per_A": 0.016}, "notes_on_the_results": {"warnings": ["CdTe's bare levels, and so the dipole, are those of its partly filled plane, and may be far from a real surface's. So may the line-up, where the crystals hardly bond.", "The joined cell has rearranged, moving an atom of O in ZnSb₂O₆ by 2.6 Å and an atom of Cd in CdTe by 1.2 Å, and another search could end elsewhere.", "The crystals have begun to react or mix, and the values include that. These atoms have lost at least half of their shortest bonds to their own crystal, and are bonded to the other: 1 O of ZnSb₂O₆ (from Zn to Cd)."]}, "run_times": ["structure search with the learned potential PET-MAD and D3 (200 atoms): 941 s on 16 vCPUs (AMD EPYC).", "r²SCAN+rVV10 potentials and edges of a bulk crystal in our DFT code, 2 runs (2 to 18 atoms): 4 to 7 s each on 16 vCPUs (AMD EPYC).", "HSE06 band edges of a bulk crystal in our DFT code, 2 runs (2 to 18 atoms): 8 to 9 s each on 16 vCPUs (AMD EPYC).", "r²SCAN+rVV10 relaxation of a slab in our DFT code, 5 runs (56 to 200 atoms): 83 to 1,225 s each on 16 vCPUs (Intel Xeon).", "r²SCAN+rVV10 single point of a slab in our DFT code, 5 runs (56 to 200 atoms): 38 to 576 s each on 16 vCPUs (Intel Xeon)."]}